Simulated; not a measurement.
{"series": "Wet etching of Si(OH)₃–OSi(OH)₃ by HF₂⁻", "what_changes": "the number of explicit waters", "about": "These values are gathered from the members' own records, and the series may have further members that aren't given here. A pair of members is compared in the methods that have both. The methods disagree on it if two put it in opposite orders, each by more than any stated margin, and it's otherwise too close to tell if one is within that margin. Signs are counted likewise. A percentage is null where the mean size is within the margin. Agreement between methods doesn't show that they're right.", "quantities": [{"quantity": "the free-energy barrier at 25 °C, in kJ/mol, as the largest rise from the separate reactants, their complex or an intermediate", "methods_and_checks": ["Each cluster is a free molecule, whose name gives the bond that breaks after a dash, or as atoms 1 and 2 of its SMILES, and one step's rate isn't a film's etch rate. The functionals' values are def2-TZVPD single points by PySCF 2.15.1, in SMD water unless another continuum is named, on B3LYP-D4's structures, which a learned potential proposed, and with B3LYP-D4's vibrations. Any CCSD(T) is Psi4 1.11's DLPNO, with MP2's correction to the basis limit and ωB97M-V's solvation. The separate reactants are the cluster alone, and the etchant with its waters, each at 1 mol/L but for water, which is pure. Every method's barrier is along the path whose top is the lowest found by ωB97M-V, though it may start from a minimum beside that path, and every method's highest free energy is on that same path, which needn't be the lowest by the other methods. These calculations missed their check against measurements. ωB97M-V's barriers are 13 kJ/mol (17%) off on average for molecules in water, and order 49 of 53 clearly different pairs rightly, but its differences are about as far off as the measured ones are large. Against films' etch rates it's 27 kJ/mol (30%) off for Si, Ge and their compounds, and 44 (54%) too low for metals' oxides. It orders only 24 of 35 clear pairs of films rightly, and wrongly makes nitride faster than silica in dilute HF, and Ge slower than Si in H₂O₂.", {"for": ["no further water molecules", "1 further water molecule"], "about": "The continuum alone hydrates a small ion too weakly, so with few waters the separate reactants lie too high, by tens of kJ/mol where there are none, and the levels above them are too low. The barrier can still be much higher, with so little water to carry a proton or hydrate the group that leaves."}], "members": [{"member": "no further water molecules", "note": "Associative.", "ωB97M-V": 43.9, "PBE0-D3(BJ)": 47.6, "r²SCAN-D4": 46.0, "LC-ωPBE-D3(BJ)": 45.7, "CCSD(T)": 40.9, "ωB97M-V in C-PCM": 43.7}, {"member": "1 further water molecule", "note": "Associative.", "ωB97M-V": 37.1, "PBE0-D3(BJ)": 44.6, "r²SCAN-D4": 42.6, "LC-ωPBE-D3(BJ)": 39.3, "CCSD(T)": 37.0, "ωB97M-V in C-PCM": 38.4}, {"member": "2 further water molecules", "note": "Associative.", "ωB97M-V": 42.7, "PBE0-D3(BJ)": 50.5, "r²SCAN-D4": 46.9, "LC-ωPBE-D3(BJ)": 50.9, "ωB97M-V in C-PCM": 45.3}, {"member": "3 further water molecules", "note": "Associative.", "ωB97M-V": 48.5, "PBE0-D3(BJ)": 51.3, "r²SCAN-D4": 45.5, "LC-ωPBE-D3(BJ)": 54.6, "CCSD(T)": 60.5, "ωB97M-V in C-PCM": 49.4}, {"member": "4 further water molecules", "note": "Associative.", "ωB97M-V": 42.8, "PBE0-D3(BJ)": 49.0, "r²SCAN-D4": 43.9, "LC-ωPBE-D3(BJ)": 48.4, "ωB97M-V in C-PCM": 43.8}, {"member": "6 further water molecules", "note": "Associative.", "ωB97M-V": 45.0, "PBE0-D3(BJ)": 51.5, "r²SCAN-D4": 46.8, "LC-ωPBE-D3(BJ)": 48.4}]}, {"quantity": "the path's highest free energy above the separate reactants at 25 °C, in kJ/mol", "methods_and_checks": ["Each cluster is a free molecule, whose name gives the bond that breaks after a dash, or as atoms 1 and 2 of its SMILES, and one step's rate isn't a film's etch rate. The functionals' values are def2-TZVPD single points by PySCF 2.15.1, in SMD water unless another continuum is named, on B3LYP-D4's structures, which a learned potential proposed, and with B3LYP-D4's vibrations. Any CCSD(T) is Psi4 1.11's DLPNO, with MP2's correction to the basis limit and ωB97M-V's solvation. The separate reactants are the cluster alone, and the etchant with its waters, each at 1 mol/L but for water, which is pure. Every method's barrier is along the path whose top is the lowest found by ωB97M-V, though it may start from a minimum beside that path, and every method's highest free energy is on that same path, which needn't be the lowest by the other methods. These calculations missed their check against measurements. ωB97M-V's barriers are 13 kJ/mol (17%) off on average for molecules in water, and order 49 of 53 clearly different pairs rightly, but its differences are about as far off as the measured ones are large. Against films' etch rates it's 27 kJ/mol (30%) off for Si, Ge and their compounds, and 44 (54%) too low for metals' oxides. It orders only 24 of 35 clear pairs of films rightly, and wrongly makes nitride faster than silica in dilute HF, and Ge slower than Si in H₂O₂.", {"for": ["no further water molecules", "1 further water molecule"], "about": "The continuum alone hydrates a small ion too weakly, so with few waters the separate reactants lie too high, by tens of kJ/mol where there are none, and the levels above them are too low. The barrier can still be much higher, with so little water to carry a proton or hydrate the group that leaves."}], "members": [{"member": "no further water molecules", "ωB97M-V": 23.3, "PBE0-D3(BJ)": 27.9, "r²SCAN-D4": 16.1, "LC-ωPBE-D3(BJ)": 34.2, "CCSD(T)": 22.8, "ωB97M-V in C-PCM": 25.2}, {"member": "1 further water molecule", "ωB97M-V": 27.7, "PBE0-D3(BJ)": 30.7, "r²SCAN-D4": 23.2, "LC-ωPBE-D3(BJ)": 36.5, "CCSD(T)": 30.2, "ωB97M-V in C-PCM": 27.5}, {"member": "2 further water molecules", "ωB97M-V": 41.7, "PBE0-D3(BJ)": 44.3, "r²SCAN-D4": 32.4, "LC-ωPBE-D3(BJ)": 50.9, "ωB97M-V in C-PCM": 41.5}, {"member": "3 further water molecules", "ωB97M-V": 48.5, "PBE0-D3(BJ)": 44.0, "r²SCAN-D4": 32.7, "LC-ωPBE-D3(BJ)": 54.6, "CCSD(T)": 60.5, "ωB97M-V in C-PCM": 43.9}, {"member": "4 further water molecules", "ωB97M-V": 42.1, "PBE0-D3(BJ)": 39.1, "r²SCAN-D4": 28.6, "LC-ωPBE-D3(BJ)": 48.4, "ωB97M-V in C-PCM": 35.2}, {"member": "6 further water molecules", "ωB97M-V": 45.0, "PBE0-D3(BJ)": 41.0, "r²SCAN-D4": 33.5, "LC-ωPBE-D3(BJ)": 45.9, "ωB97M-V in C-PCM": 42.4}], "agreement": {"margin": 4.0, "all methods": {"on_each_member's_sign": {"agree": 6, "disagree": 0}, "on_each_pair's_order": {"agree": 9, "disagree": 0, "too_close_to_tell": 6}}, "PBE0-D3(BJ) against ωB97M-V": {"on_each_member's_sign": {"agree": 6, "disagree": 0}, "on_each_pair's_order": {"agree": 9, "disagree": 0, "too_close_to_tell": 6}, "mean_difference": -0.217, "mean_absolute_difference_as_percent_of_the_mean_size": 9.5, "mean_absolute_difference_in_changes_between_members_as_percent_of_their_mean_size": 40.4}, "r²SCAN-D4 against ωB97M-V": {"on_each_member's_sign": {"agree": 6, "disagree": 0}, "on_each_pair's_order": {"agree": 10, "disagree": 0, "too_close_to_tell": 5}, "mean_difference": -10.3, "mean_absolute_difference_as_percent_of_the_mean_size": 27.1, "mean_absolute_difference_in_changes_between_members_as_percent_of_their_mean_size": 43.5}, "LC-ωPBE-D3(BJ) against ωB97M-V": {"on_each_member's_sign": {"agree": 6, "disagree": 0}, "on_each_pair's_order": {"agree": 9, "disagree": 0, "too_close_to_tell": 6}, "mean_difference": 7.03, "mean_absolute_difference_as_percent_of_the_mean_size": 18.5, "mean_absolute_difference_in_changes_between_members_as_percent_of_their_mean_size": 34.7}, "ωB97M-V in C-PCM against ωB97M-V": {"on_each_member's_sign": {"agree": 6, "disagree": 0}, "on_each_pair's_order": {"agree": 9, "disagree": 0, "too_close_to_tell": 6}, "mean_difference": -2.1, "mean_absolute_difference_as_percent_of_the_mean_size": 7.2, "mean_absolute_difference_in_changes_between_members_as_percent_of_their_mean_size": 33.4}, "CCSD(T) against ωB97M-V": {"on_each_member's_sign": {"agree": 3, "disagree": 0}, "on_each_pair's_order": {"agree": 3, "disagree": 0}, "mean_difference": 4.67, "mean_absolute_difference_as_percent_of_the_mean_size": 15.1, "mean_absolute_difference_in_changes_between_members_as_percent_of_their_mean_size": 49.6}}}]}